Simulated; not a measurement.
{"property": "segregation of a dopant, solute or vacancy to a planar fault", "host": "WSi2", "host_structure": "C11b", "fault": "stacking fault on (1 1 0), with a shift of 1/4[1 -1 1]", "guest": "Al on a site of Si", "series": ["Guests on sites of Si at the stacking fault on (1 1 0), with a shift of 1/4[1 -1 1] in C11b WSi2"], "definition": "A segregation energy is that of the cell with the guest at a site, less that with it at the reference, 12.5 Å from the fault's middle. A negative one means that the fault binds the guest.", "method": "r²SCAN, with plane waves and PAW, in a fixed periodic cell of 132 sites, in which the faults lie 25 Å apart and the guest 9.0 Å from its images. The learned potential PET-MAD, which knows no charge, relaxed 15 starts, with the guest or its neighbours pushed off each site. r²SCAN relaxed every atom, from each ideal site, keeping each start's symmetry. The plane waves faded out smoothly about a cutoff of 330 eV, with Gaussian smearing of 0.2 eV, and energies are taken to zero width. It was relaxed on 3×3×1 k-points, and its energy is on 8×8×2. The DFT code's search for lower electronic states ran on each final structure, on the coarser mesh, and included magnetic ones. PBEsol and RPBE repeated the main sites as single points on r²SCAN's structures, at 330 and 330 eV. The structures were scaled by 0.999 for PBEsol and 1.011 for RPBE, which brings the pure host to that functional's own volume. There is no spin–orbit coupling, and no vibration or temperature. Neighbours are listed out to 3.15 Å, or to 1.22 times the nearest one's distance if that is more.", "known_errors": "These segregation energies haven't been checked against measurements. Wider or longer cells, or denser k-meshes, moved the energies of ten substitutional solutes in nonmagnetic elemental metals by 0.005 eV (5%) on average, and at most by 0.02. Larger cells weren't tried in compounds. A search with three times the starts and no symmetry changed one of 13 cases drawn at random, none of them an interstitial, by over 0.01 eV. That was Ni in TiN, by 0.06, which can leave its site in several directions. A metal's expansion is an estimate, corrected by the finer mesh's stress and a guessed stiffness, and can differ by 0.05 Å from its relaxed structure's.", "segregation_energy_on_the_site_nearest_the_fault's_middle_eV": {"r2SCAN": -0.183, "PBEsol": -0.171, "RPBE": -0.165}, "agreement": "The methods agree on the sign. They span 0.018, or 10% of their mean size.", "sites": [{"height_ang": 1.11, "segregation_energy_eV": {"r2SCAN": -0.183, "PBEsol": -0.171, "RPBE": -0.165}, "r2SCAN": {"without_the_guest": {"neighbours_ang": "2 Si at 2.577, 2 W at 2.591, 2 W at 2.609, 1 Si at 2.612, 1 Si at 2.622, 1 Si at 2.634, 1 W at 2.636", "bader_charge_e": -0.04}, "neighbours_ang": "1 Si at 2.575, 1 Si at 2.582, 1 Si at 2.597, 1 Si at 2.610, 1 Si at 2.620, 1 W at 2.630, 2 W at 2.644, 1 W at 2.648, 1 W at 2.677", "move_off_the_site_ang": 0.01, "bader_charge_e": 2.08, "segregation_on_the_coarser_mesh_eV": -0.184}}, {"height_ang": -3.38, "segregation_energy_eV": {"r2SCAN": -0.054, "PBEsol": -0.052, "RPBE": -0.049}, "r2SCAN": {"without_the_guest": {"neighbours_ang": "1 Si at 2.577, 2 W at 2.603, 3 W at 2.612, 1 Si at 2.612, 1 Si at 2.625, 2 Si at 2.632", "bader_charge_e": -0.04}, "neighbours_ang": "1 Si at 2.566, 1 Si at 2.597, 2 Si at 2.612, 1 Si at 2.620, 1 W at 2.627, 2 W at 2.658, 2 W at 2.662", "move_off_the_site_ang": 0.02, "bader_charge_e": 2.09, "segregation_on_the_coarser_mesh_eV": -0.049}}, {"height_ang": -5.65, "segregation_energy_eV": {"r2SCAN": -0.042}, "r2SCAN": {"without_the_guest": {"neighbours_ang": "1 Si at 2.570, 3 W at 2.608, 2 W at 2.617, 4 Si at 2.631", "bader_charge_e": -0.03}, "neighbours_ang": "1 Si at 2.563, 4 Si at 2.616, 1 W at 2.629, 3 W at 2.661, 1 W at 2.675", "move_off_the_site_ang": 0.02, "bader_charge_e": 2.08, "segregation_on_the_coarser_mesh_eV": -0.039}}, {"height_ang": -10.19, "segregation_energy_eV": {"r2SCAN": -0.005}, "r2SCAN": {"without_the_guest": {"neighbours_ang": "1 Si at 2.577, 5 W at 2.612, 4 Si at 2.629", "bader_charge_e": -0.04}, "neighbours_ang": "1 Si at 2.570, 4 Si at 2.614, 1 W at 2.626, 2 W at 2.662, 2 W at 2.668", "move_off_the_site_ang": 0.02, "bader_charge_e": 2.08, "segregation_on_the_coarser_mesh_eV": -0.004}}, {"height_ang": 12.46, "role": "the reference", "stands_at_eV": 0.0, "r2SCAN": {"without_the_guest": {"neighbours_ang": "1 Si at 2.577, 5 W at 2.612, 4 Si at 2.628", "bader_charge_e": -0.04}, "neighbours_ang": "1 Si at 2.569, 4 Si at 2.614, 1 W at 2.626, 2 W at 2.662, 2 W at 2.668", "move_off_the_site_ang": 0.02, "bader_charge_e": 2.08}}], "relaxation_volume_at_the_reference_from_the_cell's_pressure_r2SCAN_ang3": 2.2, "clean_fault_r2SCAN": {"energy_mJ_per_m2": 518, "expansion_along_the_normal_ang": -0.06, "volume_for_each_site_ang3": 13.38}, "perfect_crystal_r2SCAN": {"space_group": "I4/mmm (139)", "unstrained_cell_to_which_the_indices_refer": {"a_ang": 3.211, "b_ang": 3.211, "c_ang": 7.804, "alpha": 90.0, "beta": 90.0, "gamma": 90.0}, "bulk_modulus_at_fixed_shape_and_sites_GPa": 237}, "structures_r2SCAN": {"about": "The atoms are those nearest the guest, in Å from it, with z along the fault's normal.", "cell_ang": [[9.029, 0.0, 0.0], [4.46, 7.85, 0.0], [-2.257, 0.0, 24.918]], "at_a_height_of_1.11_ang": ["Al 0.000 0.000 0.000", "Si -0.024 -1.288 -2.229", "Si 2.235 -1.293 -0.012", "Si 1.125 0.665 2.244", "Si -2.270 -1.287 -0.004", "Si -0.050 2.620 -0.016", "W 2.267 1.333 -0.003", "W -0.027 1.338 -2.278", "W -1.161 -0.657 2.286", "W 0.006 -2.648 -0.017", "W -2.320 1.337 -0.005", "Si -2.245 0.005 -2.223", "Si 2.245 0.005 -2.222", "Si 1.104 -1.949 2.238", "Si -1.168 1.956 2.241", "Si 2.206 2.638 -2.239", "W 3.377 -0.653 2.258", "W -2.261 -2.605 -2.246", "Si -1.112 -3.264 2.252", "W 1.086 3.282 2.251", "W 2.270 -2.611 -2.252", "Si -3.402 0.667 2.256", "Si -2.307 2.638 -2.244", "Si 3.346 1.967 2.255", "Si 2.232 3.923 -0.011", "Si 4.514 0.000 -0.012", "Si -0.029 0.001 4.525", "Si -3.402 -1.960 2.257", "Si -2.284 3.924 -0.013", "W 1.115 -0.645 -4.501"], "at_the_reference": ["Al 0.000 0.000 0.000", "Si -2.220 -1.292 0.000", "Si 1.130 0.657 2.264", "Si 1.129 0.658 -2.264", "Si -0.008 2.614 0.000", "Si 2.269 -1.298 0.000", "W 2.270 1.321 0.000", "W 0.010 -2.662 0.000", "W -2.309 1.324 0.000", "W -1.151 -0.671 2.312", "W -1.152 -0.669 -2.312", "Si -1.156 1.938 2.256", "Si 1.114 -1.962 -2.256", "Si -1.156 1.939 -2.256", "Si 1.115 -1.963 2.256", "Si -1.106 -3.272 -2.271", "Si -3.392 0.655 2.271", "W 1.097 3.269 2.282", "Si -1.105 -3.274 2.271", "W 3.384 -0.661 -2.282", "Si -3.393 0.656 -2.271", "W 1.096 3.271 -2.282", "W 3.385 -0.662 2.282", "Si 3.357 1.953 2.272", "Si 3.357 1.955 -2.272", "Si 2.213 3.919 0.000", "Si 4.501 -0.012 0.000", "Si -3.390 -1.974 2.271", "Si -3.391 -1.972 -2.271", "Si -0.019 -0.009 -4.543"]}, "run_times": ["r²SCAN relaxation of the perfect crystal, in the DFT code (3 atoms): 45 s on 8 vCPUs (AMD EPYC).", "a search of a boundary's structures on the learned potential PET-MAD (33 atoms): 40 s on 16 vCPUs (Intel Xeon).", "r²SCAN relaxation of a fault, with single points of it and of the perfect crystal, in the DFT code (33 atoms): 418 s on 16 vCPUs (AMD EPYC).", "a search of a guest's sites and forms on the learned potential PET-MAD (132 atoms): 48 s on 16 vCPUs (AMD EPYC).", "r²SCAN runs of the wide cell without a guest, in the DFT code, 2 runs (132 atoms): 129 to 252 s each on 16 vCPUs (AMD EPYC).", "r²SCAN relaxation and single point of a guest at one site, in the DFT code, 5 runs (132 atoms): 774 to 2,485 s each on 16 vCPUs (Intel Xeon).", "PBEsol search for the perfect crystal's volume, in the DFT code (3 atoms): 11 s on 8 vCPUs (AMD EPYC).", "PBEsol single points on r²SCAN's structures, in the DFT code, 3 runs (132 atoms): 342 to 544 s each on 16 vCPUs (Intel Xeon, Intel Xeon 6975P-C, Intel Xeon Platinum 8488C).", "RPBE search for the perfect crystal's volume, in the DFT code (3 atoms): 21 s on 8 vCPUs (AMD EPYC).", "RPBE single points on r²SCAN's structures, in the DFT code, 3 runs (132 atoms): 390 to 947 s each on 16 vCPUs (AMD EPYC, Intel Xeon, Intel Xeon Platinum 8488C)."]}